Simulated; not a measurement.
{"property": "nucleation of a metal on a surface: a small cluster, flat against heaped", "metal": "Ir", "atoms": 4, "substrate": "TiN(111), with a full layer of O in the places of the next N, and H on one O in three", "series": ["Ir clusters on TiN(111), with a full layer of O in the places of the next N, and H on one O in three, by the number of atoms", "Clusters of 4 atoms on TiN(111), with a full layer of O in the places of the next N, and H on one O in three, by the metal", "Clusters of 4 Ir atoms, by the substrate"], "slab": "The slab was cut from the bulk crystal, with 7 atomic layers, of which 4 are Ti. The lowest 3 are held at the bulk's places. A held layer of O covers its back. Its cell has 112 atoms. The full, ordered layer is an idealised ending.", "method": "Plane-wave PAW DFT, with a dipole correction, a 3×3 k-mesh and 0.15 eV of Gaussian smearing, from which the energies are extrapolated to none. r²SCAN+rVV10 (cutoff 570 eV) chose the structures. RPBE (510 eV) and PBEsol (510 eV) relaxed those again wherever they give a value, with no wider search. All are on r²SCAN+rVV10's lattice. In the DFT code each final energy had a search for lower electronic states with collinear spins, which doesn't try every magnetic order. There is no spin–orbit, zero-point or thermal term, and no vibrations were calculated. The free atom is in each method's lowest state, which needn't be the real atom's.", "search": "The learned potentials PET-MAD-S v1.6.0 and PET-OMat-S v1.0.0 (with D3) and a third one relaxed 526 random, grown and altered starts, and any that split or came within 4.3 Å of its periodic image was dropped. r²SCAN+rVV10 at 450 eV on a 2×2 k-mesh shifted off Γ began to relax 20 of their low structures, and went on with 8, of which 3 had the full settings. A potential also chose some of the relaxations' steps, but every structure here ends on DFT's own forces (at most 0.06 eV/Å, or 0.08 in the other relaxed methods).", "definitions": "A cluster is heaped if an atom sits on top of others, or stands over 1.2 Å above one and clearly further from the slab, so an upright one counts. Any other is called flat, and can be tilted, puckered or even three-dimensional. Either may be a saddle. One under which a bond of the slab has parted counts apart, as reacted. Reactions, alloying and defects weren't searched for. But for their difference, the energies are of the lower of flat and heaped, and a positive binding is a gain.", "known_errors": "This method missed our own marks against measurements. In r²SCAN+rVV10, dimers' binding on metals had a median error of 47% (0.09 eV; always guessing the measured median gives 34%), too strong in 6 of 14, with the right sign in 10 of 11 changes over 0.1 eV. Lone atoms' binding, nearly all on metals, had a median error of 26% (0.53 eV; always guessing the measured median gives 15%), too strong in 21 of 26, with the right sign in 48 of 62 changes over 0.1 eV. Whether the flat cluster of six is the lower gave the observed wetting in 50 of 59 pairs, and wrongly said 'wets' in 9 and 'does not wet' in 0, while guessing that metals alone are wetted gets 50. No nitride, silica or passivated face was among these. A search of twice the effort from another seed, on 25 random pairs of this sort, ended over 0.1 eV lower for 8 of 129 structures and as much higher for 1 (by at most 1.2 eV, or 11% of that one's binding against free atoms). It found 6 forms that the first hadn't, and missed 3. With a denser mesh (and a metal one layer thicker) or a wider sheet, the binding per atom of 12 clusters of four against free atoms moved by at most 0.09 eV (2%). Heaped less flat moved by at most 0.11 eV (10% of its mean size), but for one case whose new search missed the lowest heap, by 2.0 eV.", "doubts": ["Some of these results are doubtful; see the notes after them."], "note": "Its flat form's atoms differ in height by 1.1 Å, so that form isn't a level layer.", "energies_eV": {"heaped less flat, for the whole cluster (positive if flat is lower)": {"r²SCAN+rVV10": -0.82, "RPBE": -1.12, "PBEsol": -0.92}, "binding per atom, against lone adatoms": {"r²SCAN+rVV10": 2.76, "RPBE": 2.86}, "binding of the last atom, against a lone adatom": {"r²SCAN+rVV10": 3.89, "RPBE": 4.31}, "energy per atom over the bulk metal": {"r²SCAN+rVV10": 3.45, "RPBE": 2.92, "PBEsol": 3.53}, "binding per atom, against free atoms": {"r²SCAN+rVV10": 4.13, "RPBE": 3.61, "PBEsol": 4.84}, "binding against two clusters, of 2 and 2 atoms": {"r²SCAN+rVV10": 4.4, "PBEsol": 4.53}}, "agreement_on_the_sign": {"heaped less flat, for the whole cluster (positive if flat is lower)": "all 3 methods agree", "binding per atom, against lone adatoms": "all 2 methods agree"}, "reacted_over_the_lowest_intact_in_r²SCAN+rVV10_eV": -1.34, "structures_in_r²SCAN+rVV10": {"surface_cell_ang": [[10.35, 0.0], [-5.17, 8.96]], "flat": {"shape": "three-dimensional", "raised_atoms": 0, "distances_between_neighbours_ang": [2.36, 2.36, 2.36, 2.36, 2.66, 3.2], "each_atom's_nearest_in_the_slab_ang": ["O 2.01", "H 2.21", "O 2.01", "H 2.23"], "heights_over_the_clean_slab's_highest_atom_but_H_ang": [1.94, 3.03, 1.94, 3.07], "largest_move_of_a_slab_atom_but_H_ang": 0.1, "bader_charge_e": 0.31, "atoms'_Hirshfeld_moments_muB": [1.3, 1.3, 1.3, 1.3], "moment_of_the_cell_muB": 5.3, "work_function_eV": 4.5, "binding_within_the_cluster_lifted_off_and_frozen_eV": 12.4, "binding_of_that_frozen_cluster_to_the_slab_eV": 3.31, "distance_to_its_periodic_image_ang": 7.1, "atoms_from_its_middle_ang": ["Ir 0.01 -1.33 -0.56", "Ir -1.61 0.00 0.54", "Ir 0.01 1.33 -0.56", "Ir 1.59 0.00 0.58"], "nearest_slab_atoms_ang": ["O -0.03 -1.57 -2.55", "O -0.03 1.57 -2.55", "H -2.49 0.00 -1.49", "H 2.45 0.00 -1.49", "O -2.61 0.00 -2.51", "O 2.56 0.00 -2.51", "H -0.03 4.49 -1.53", "H -0.03 -4.49 -1.53"]}, "heaped": {"shape": "planar", "raised_atoms": 2, "distances_between_neighbours_ang": [2.32, 2.32, 2.33, 2.38, 3.3, 3.31], "each_atom's_nearest_in_the_slab_ang": ["O 2.06", "O 2.06", "H 4.22", "H 4.22"], "heights_over_the_clean_slab's_highest_atom_but_H_ang": [1.97, 1.97, 4.29, 4.29], "largest_move_of_a_slab_atom_but_H_ang": 0.07, "bader_charge_e": 0.21, "atoms'_Hirshfeld_moments_muB": [1.4, 1.4, 1.7, 1.7], "moment_of_the_cell_muB": 6.2, "work_function_eV": 4.42, "binding_within_the_cluster_lifted_off_and_frozen_eV": 13.49, "binding_of_that_frozen_cluster_to_the_slab_eV": 3.02, "distance_to_its_periodic_image_ang": 8.4, "atoms_from_its_middle_ang": ["Ir -1.05 -0.56 -1.16", "Ir 1.01 0.62 -1.16", "Ir 1.03 0.56 1.16", "Ir -0.99 -0.62 1.16"], "nearest_slab_atoms_ang": ["O 1.27 0.83 -3.19", "O -1.35 -0.69 -3.19", "H 1.17 -2.03 -2.18", "H -1.25 2.17 -2.17"]}, "reacted": {"shape": "three-dimensional", "distances_between_neighbours_ang": [2.37, 2.4, 2.4, 2.4, 2.73], "each_atom's_nearest_in_the_slab_ang": ["O 2.18, O 2.31, Ti 2.49", "O 2.07", "H 1.56, O 2.33", "H 1.58"], "heights_over_the_clean_slab's_highest_atom_but_H_ang": [1.43, 1.6, 2.0, 2.74], "slab_bonds_parted": {"H–O": 2}, "largest_move_of_a_slab_atom_but_H_ang": 0.31, "bader_charge_e": 0.81, "atoms'_Hirshfeld_moments_muB": [0.5, 0.5, 0.4, 0.6], "moment_of_the_cell_muB": 1.8, "work_function_eV": 4.8, "distance_to_its_periodic_image_ang": 7.1, "atoms_from_its_middle_ang": ["Ir 0.45 1.69 -0.51", "Ir -0.20 -1.76 -0.34", "Ir -1.41 0.28 0.06", "Ir 1.17 -0.20 0.80"], "nearest_slab_atoms_ang": ["H -1.59 0.36 1.60", "H 2.70 -0.53 0.63", "O -0.69 -3.00 -1.93", "O 2.04 1.63 -2.01", "O -0.64 3.09 -1.98", "O -0.83 0.09 -2.20", "Ti 0.24 1.56 -2.99", "Ti 0.23 -1.42 -2.85", "O 2.03 -1.42 -2.10", "O -3.24 1.57 -2.08", "H 1.92 4.56 -0.98", "O -3.27 -1.41 -2.10", "Ti -2.48 0.07 -3.12"]}}, "lone_adatom": {"binding_against_the_free_atom_eV": {"r²SCAN+rVV10": 1.37, "RPBE": 0.76}, "in_r²SCAN+rVV10": {"each_atom's_nearest_in_the_slab_ang": ["O 1.93"], "heights_over_the_clean_slab's_highest_atom_but_H_ang": [1.84], "largest_move_of_a_slab_atom_but_H_ang": 0.06, "bader_charge_e": -0.02, "atoms'_Hirshfeld_moments_muB": [1.1], "moment_of_the_cell_muB": 1.1, "work_function_eV": 4.24}}, "free_atom's_unpaired_electrons": {"r²SCAN+rVV10": 3.0, "RPBE": 3.0, "PBEsol": 3.0}, "bulk_metal_cohesive_energy_eV": {"r²SCAN+rVV10": 7.58, "RPBE": 6.53, "PBEsol": 8.38}, "clean_slab_in_r²SCAN+rVV10": {"work_function_eV": 3.55}, "other_runs": "Those of the lone adatom, the clean slab and the other references are in this pair's record of two atoms, and each smaller cluster's in its own.", "notes_on_the_results": {"doubts": ["With 4 Ir a learned potential gave a lower structure that came too near its periodic image, such as an endless chain, so a larger cell may hold a lower and longer shape.", "With 1, 2, 3 and 4 Ir a reacted structure lies lower in r²SCAN+rVV10, so the intact ones that the energies use are only metastable."]}, "run_times": ["relaxations with a learned potential, and not DFT, 5 runs (116 atoms): 1 to 18 s each on one shared H100.", "search for a cluster's structures on the learned potential PET-MAD-S v1.6.0 (116 atoms): 1,424 s on 8 vCPUs (AMD EPYC).", "search for a cluster's structures on the learned potential PET-OMat-S v1.0.0 (116 atoms): 936 s on 8 vCPUs (AMD EPYC).", "r²SCAN+rVV10 points of a first look at a cluster, in the DFT code, 6 runs (116 atoms): 137 to 660 s each on 16 vCPUs (AMD EPYC, AMD EPYC 9755, Intel Xeon, Intel Xeon 6975P-C).", "r²SCAN+rVV10 points of a first look at a cluster (first steps chosen on PET-OMat-S v1.0.0, corrected to them), in the DFT code, 10 runs (116 atoms): 136 to 483 s each on 16 vCPUs (AMD EPYC, AMD EPYC 9755, Intel Xeon, Intel Xeon 6975P-C).", "r²SCAN+rVV10 points of a first look at a cluster (first steps chosen on PET-MAD-S v1.6.0, corrected to them), in the DFT code, 4 runs (116 atoms): 205 to 406 s each on 16 vCPUs (Intel Xeon, Intel Xeon 6975P-C).", "r²SCAN+rVV10 points that relax a cluster (first steps chosen on PET-OMat-S v1.0.0, corrected to them), in the DFT code, 4 runs (116 atoms): 93 to 1,364 s each on 16 vCPUs (AMD EPYC 9755, Intel Xeon, Intel Xeon 6975P-C).", "r²SCAN+rVV10 points that relax a cluster (first steps chosen on PET-MAD-S v1.6.0, corrected to them), in the DFT code, 2 runs (116 atoms): 367 to 557 s each on 16 vCPUs (Intel Xeon).", "r²SCAN+rVV10 points that relax a cluster, with the search for lower states, in the DFT code, 2 runs (116 atoms): 1,540 to 6,152 s each on 32 vCPUs (AMD EPYC 9755).", "r²SCAN+rVV10 points that relax a cluster, with the search for lower states (first steps chosen on PET-OMat-S v1.0.0, corrected to them), in the DFT code (116 atoms): 1,406 s on 32 vCPUs (AMD EPYC 9755).", "RPBE points that relax a cluster, with the search for lower states, in the DFT code, 2 runs (116 atoms): 588 to 1,128 s each on 32 vCPUs (AMD EPYC, AMD EPYC 9755).", "PBEsol points that relax a cluster, with the search for lower states, in the DFT code, 2 runs (116 atoms): 640 to 933 s each on 32 vCPUs (AMD EPYC).", "r²SCAN+rVV10 single points of a cluster lifted off its slab, with the search for lower states, in the DFT code, 2 runs (4 atoms): 182 to 454 s each on 8 vCPUs (AMD EPYC, Intel Xeon)."]}